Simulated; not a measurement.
{"material": "C2/m Ni₃Sn₄(001) on I-42m Cu₂CdGeSe₄(001)", "family": "metals on semiconductors and insulators", "design": {"substrate": "Cu2CdGeSe4", "film": "Ni3Sn4", "fit": 1}, "method": "One abrupt interface between two stoichiometric slabs in vacuum, at 0 K, with the film strained to the substrate. Indices are on the axes of each space group's standard setting. Each crystal was relaxed beforehand in r²SCAN+rVV10 in VASP. The learned potential PET-MAD ranked its faces and endings, and with D3 chose the arrangement, and but for magnetic metals and some other magnets set the film's thinning and inner displacements and each slab's far face, which DFT holds as they are. r²SCAN+rVV10 in our DFT code (PAW, 480 eV, dipole correction) relaxed up to 6 Å on each side of the interface, and the same atoms of each slab alone, for up to three pairs of endings. The values are those of the pair with the highest work of separation less the cost of its two cuts, which is the potential's less what the bare slabs gain in DFT. Band edges are those of the unstrained bulk crystals in HSE06, plus any spin–orbit shift from r²SCAN in VASP, lined up by the atoms' potentials in each slab's middle, and followed to the interface along any field there.", "check_against_measurements": {"summary": "The barriers were compared with published measurements on 249 pairs, whatever face was measured and with a pair's two barriers related by its measured gap, and were 0.45 eV off for electrons and 0.53 for holes (root mean square), with the largest misses on wide gaps. Their differences between two substrates under one metal beat predicting none, though for electrons only narrowly without the gaps of over 5 eV, but those between two metals on one substrate didn't: they were 0.44 eV off against 0.38, though 70% of those measured at 0.2 eV or more had the right sign. The works were compared with those of 62 pairs, mostly from liquid drops on ceramics or glass and then raised by 28% (the median by which the solid metals' calculated surface energies exceed their liquids' measured surface tensions), and were 0.76 J/m² too high on average, most of all on nitrides, SiC and diamond, and their differences were worse than predicting none (1.04 against 0.54 J/m²). The dipole is unchecked. Where two metals' barriers were calculated to differ by 0.65 eV or more, the measured difference was typically a third of that, so a ranking of metals is the calculation's, and may not hold in real contacts. The 25 electron barriers that were calculated at 0.6 eV or less, with 1.5 eV or more for holes, were 0.5 eV too low on average. About a fifth of the library was added after this comparison: most of its magnets, ordered alloys and semimetals, every crystal of over 24 atoms, and those with Pr, Nd or a noble gas. Eleven electron barriers with those metals, seven of them Cr's, were then 0.77 eV off, or 0.43 without Cr on BN, which was 2.2 eV too low. Three more were stopped unfinished.", "properties": {"electron barrier": {"bar": "missed, with an error in a change of substrate of 0.63 eV, against a bar of 0.40 and 1.31 for predicting no change", "least_change_taken_as_resolved": "0.65 eV"}, "hole barrier": {"bar": "missed, with an error in a change of substrate of 0.80 eV, against a bar of 0.40 and 1.71 for predicting no change", "least_change_taken_as_resolved": "0.8 eV"}}, "failed": {"a barrier's change between two metals on one substrate": "an error of 0.44 eV, against a bar of 0.40 and 0.38 for predicting no change", "work of separation": "an error in a change of 1.04 J/m², against a bar of 0.45 and 0.54 for predicting no change"}}, "warnings": ["Nothing tests how far the two crystals would react in time, or whether this interface could be grown. Other faces, endings or oxygen contents can give very different values."], "caution": "Some of these results are doubtful; see the notes after them.", "substrate": {"formula": "Cu2CdGeSe4", "space_group": "I-42m", "lattice_lengths_A": [5.754, 5.754, 11.037], "face": "(001)", "cells_in_the_ending": 1, "outer_planes_before_relaxing": "Cu, Se₂ at 1.3 Å, CdGe at 2.8 Å (the cut goes through a plane of Cu₂, and leaves it partly filled, with Cu)", "on_the_relaxed_bare_face": "each element's outermost atom lies at a depth of 0.0 Å for Cu, 0.1 Å for Se, 1.5 Å for Cd and 1.6 Å for Ge", "hse06_gap_eV": 0.83, "r2scan_rvv10_gap_without_spin_orbit_coupling_eV": 0.17, "spin_orbit_coupling_included": true, "bare_ionisation_energy_eV": 5.3, "bare_electron_affinity_eV": 4.47}, "film": {"formula": "Ni3Sn4", "space_group": "C2/m", "lattice_lengths_A": [12.135, 4.041, 5.201], "face": "(001)", "cells_in_the_ending": 1, "outer_planes_before_relaxing": "NiSn, Sn at 0.7 Å, Ni at 1.7 Å, Sn at 2.6 Å", "on_the_relaxed_bare_face": "each element's outermost atom lies at a depth of 0.0 Å for Sn and 0.1 Å for Ni", "note": "The lattice lengths are the unstrained crystal's, and the bare levels the strained film's.", "bare_work_function_eV": 4.41}, "fit": "4 cells of Ni₃Sn₄(001) on 3 of Cu₂CdGeSe₄(001), with [010] along [110], in 99.3 Å² and 180 atoms; the film is strained by +0.7% and +0.6% in the plane and −0.4% along its normal", "values": {"electron_barrier_eV": 0.0, "hole_barrier_eV": 0.83, "work_of_separation_J_per_m2": 0.87, "shortest_distance_across_A": 2.43, "interface_dipole_eV": -0.06}, "standard_errors": {"electron_barrier_eV": 0.2, "hole_barrier_eV": 0.2, "interface_dipole_eV": 0.2}, "definitions": {"electron_barrier_eV": "The substrate's conduction edge less the Fermi level.", "hole_barrier_eV": "The Fermi level less the substrate's valence edge.", "work_of_separation_J_per_m2": "The energy to part the interface into two relaxed slabs, with the film still strained.", "shortest_distance_across_A": "The shortest distance between an atom of the substrate and one of the film.", "interface_dipole_eV": "How far joining raises the film's levels against the substrate's, from where a common vacuum level puts them.", "standard_errors": "Rough allowances for tied endings, a field in a slab, charge in r²SCAN's bands or a semimetal's gap on the k-mesh. They aren't statistical, and leave out the method's own error."}, "search": ["the learned potential PET-MAD, with D3's dispersion, relaxed 32 placings, and has a work of separation of 0.92 J/m² for this one", "Cu₂CdGeSe₄ ends, before relaxing and in one cell of its face, in Cu, Se₂ at 1.3 Å, CdGe at 2.8 Å (the cut goes through a plane of Cu₂, and leaves it partly filled, with Cu)", "Ni₃Sn₄ ends, before relaxing and in one cell of its face, in NiSn, Sn at 0.7 Å, Ni at 1.7 Å, Sn at 2.6 Å"], "other_endings": [], "bonding": "shortest distance across 2.43 Å (Ni–Se, the film's atom first); contacts within 1.17 times their covalent radii and 0.7 Å of both atoms' shortest: Ni–Se 2.0 per nm² at 2.43–2.45 Å, Ni–Cu 4.0 per nm² at 2.44–2.71 Å, Sn–Cu 7.0 per nm² at 2.59–2.85 Å, Sn–Se 2.0 per nm² at 2.85–2.88 Å", "structure": {"cell_A": [[5.754, 5.754, 0.0], [-11.508, 5.754, 0.0], [0.0, 0.0, 50.4]], "symbols": "Cu Se Se Cd Ge Se Se Cu Cu Se Se Cd Ge Se Se Cu Cu Se Se Cd Ge Se Se Cu Cu Se Se Cd Ge Se Se Cu Cu Se Se Cd Ge Se Se Cu Cu Se Se Cd Ge Se Se Cu Cu Se Se Cd Ge Se Se Cu Cu Se Se Cd Ge Se Se Cu Cu Se Se Cd Ge Se Se Cu Cu Se Se Cd Ge Se Se Cu Cu Se Se Cd Ge Se Se Cu Cu Se Se Cd Ge Se Se Cu Ni Sn Sn Ni Sn Sn Ni Ni Sn Sn Ni Sn Sn Ni Ni Sn Sn Ni Sn Sn Ni Ni Sn Sn Ni Sn Sn Ni Ni Sn Sn Ni Sn Sn Ni Ni Sn Sn Ni Sn Sn Ni Ni Sn Sn Ni Sn Sn Ni Ni Sn Sn Ni Sn Sn Ni Ni Sn Sn Ni Sn Sn Ni Ni Sn Sn Ni Sn Sn Ni Ni Sn Sn Ni Sn Sn Ni Ni Sn Sn Ni Sn Sn Ni", "substrate_atoms": 96, "positions_from_the_learned_potential_A": [[-2.88, 5.77, 7.56], [-4.59, 10.08, 7.61], [-1.15, 7.19, 7.62], [-2.88, 8.63, 9.07], [-5.76, 5.75, 9.14], [-7.09, 4.42, 10.63], [-4.42, 7.08, 10.63], [-0.0, 8.63, 11.88], [-8.63, 5.75, 11.88], [-1.55, 7.3, 13.14], [-4.2, 9.96, 13.14], [-5.75, 5.75, 14.64], [-2.88, 8.63, 14.64], [-4.2, 7.3, 16.13], [-7.3, 4.2, 16.13], [-2.88, 5.75, 17.4], [-5.75, 8.63, 17.4], [-4.43, 10.18, 18.66], [-1.33, 7.08, 18.66], [-2.88, 8.63, 20.16], [-5.75, 5.75, 20.16], [-7.08, 4.43, 21.65], [-4.43, 7.08, 21.65], [-5.74, 2.89, 22.9], [-8.61, 5.78, 22.93], [-1.55, 7.33, 24.15], [-4.24, 9.97, 24.14], [-5.76, 5.72, 25.68], [-2.92, 8.64, 25.63], [-4.11, 7.21, 27.12], [-7.52, 4.34, 27.1], [-5.59, 8.55, 28.37], [-8.63, 5.77, 7.56], [1.17, 4.33, 7.61], [-6.91, 7.19, 7.62], [2.87, 2.88, 9.07], [-5.76, 11.51, 9.14], [4.41, 4.42, 10.63], [-10.17, 7.08, 10.63], [-5.75, 8.63, 11.88], [2.88, 5.75, 11.88], [-7.3, 7.3, 13.14], [1.55, 4.2, 13.14], [0.0, 0.0, 14.64], [2.88, 2.88, 14.64], [-9.96, 7.3, 16.13], [-7.3, 9.96, 16.13], [-8.63, 5.75, 17.4], [0.0, 2.88, 17.4], [1.33, 4.43, 18.66], [-7.08, 7.08, 18.66], [2.88, 2.88, 20.16], [0.0, 0.0, 20.16], [-7.08, 10.18, 21.65], [1.33, 1.33, 21.65], [-5.78, 8.61, 22.91], [2.86, 5.73, 22.91], [-7.31, 7.33, 24.24], [1.58, 4.18, 24.22], [-5.74, 11.49, 25.69], [-8.6, 8.65, 25.81], [-9.95, 7.23, 27.27], [4.19, 4.34, 27.3], [-0.04, 2.92, 28.44], [2.88, 5.77, 7.56], [-4.59, 4.33, 7.61], [-1.15, 1.44, 7.62], [-2.88, 2.88, 9.07], [-0.0, 5.75, 9.14], [-1.34, 4.42, 10.63], [1.34, 7.08, 10.63], [-0.0, 2.88, 11.88], [-2.88, 5.75, 11.88], [-1.55, 1.55, 13.14], [-4.2, 4.2, 13.14], [0.0, 5.75, 14.64], [-2.88, 2.88, 14.64], [1.55, 7.3, 16.13], [-1.55, 4.2, 16.13], [2.88, 5.75, 17.4], [0.0, 8.63, 17.4], [-4.43, 4.43, 18.66], [-1.33, 1.33, 18.66], [-2.88, 2.88, 20.16], [0.0, 5.75, 20.16], [-1.33, 4.43, 21.65], [1.33, 7.08, 21.65], [0.02, 2.89, 22.91], [-2.87, 5.76, 22.9], [-1.51, 1.5, 24.14], [-4.2, 4.21, 24.16], [-0.0, 5.77, 25.6], [-2.85, 2.84, 25.59], [1.54, 7.31, 27.1], [-1.54, 4.2, 27.09], [-5.86, 3.03, 28.14], [-3.04, 3.14, 42.76], [-2.71, 5.7, 42.84], [-6.22, 6.32, 42.39], [-4.58, 4.69, 41.35], [-2.89, 3.0, 40.32], [-3.47, 6.45, 39.81], [-6.09, 6.2, 39.64], [-4.93, 7.92, 38.01], [-1.84, 4.82, 37.9], [-5.27, 5.38, 37.27], [-3.63, 3.72, 36.33], [-4.86, 7.81, 35.39], [-2.54, 5.49, 34.76], [-5.2, 5.27, 34.65], [-4.05, 7.0, 33.02], [-6.68, 6.77, 32.86], [-4.36, 4.45, 32.38], [-2.68, 2.74, 31.35], [-3.91, 6.86, 30.27], [-1.68, 4.62, 29.91], [-4.26, 4.29, 29.94], [-0.16, 6.02, 42.76], [-5.59, 2.82, 42.84], [-3.34, 9.2, 42.39], [-1.7, 7.56, 41.35], [-0.01, 5.88, 40.32], [-6.35, 3.58, 39.81], [-3.22, 9.08, 39.64], [-7.81, 5.04, 38.01], [1.04, 7.7, 37.9], [-2.4, 8.25, 37.27], [-0.75, 6.59, 36.33], [-7.73, 4.93, 35.39], [0.34, 8.36, 34.76], [-2.33, 8.15, 34.65], [-6.92, 4.11, 33.04], [-3.82, 9.62, 32.86], [-1.5, 7.31, 32.37], [0.21, 5.64, 31.37], [-6.82, 4.01, 30.37], [1.25, 7.47, 29.96], [-1.33, 7.19, 29.93], [-5.91, 8.89, 42.76], [-11.34, 5.7, 42.84], [2.41, 6.32, 42.39], [4.05, 4.69, 41.35], [-5.77, 8.75, 40.32], [-0.59, 0.7, 39.81], [2.54, 6.2, 39.64], [-2.05, 2.16, 38.01], [-4.71, 10.58, 37.9], [3.36, 5.38, 37.27], [-6.51, 9.47, 36.33], [-1.98, 2.06, 35.39], [-5.42, 11.24, 34.76], [3.43, 5.27, 34.65], [-1.14, 1.21, 32.99], [1.99, 6.72, 32.94], [4.27, 4.43, 32.25], [-5.56, 8.53, 31.24], [-1.09, 1.08, 30.27], [-4.49, 10.42, 29.8], [-7.15, 10.01, 29.7], [-8.79, 6.02, 42.76], [-8.46, 8.57, 42.84], [-0.47, 3.45, 42.39], [1.17, 1.81, 41.35], [-8.64, 5.88, 40.32], [2.28, 3.58, 39.81], [-0.34, 3.33, 39.64], [0.82, 5.04, 38.01], [-7.59, 7.7, 37.9], [0.48, 2.5, 37.27], [-9.38, 6.59, 36.33], [0.9, 4.93, 35.39], [-8.3, 8.36, 34.76], [0.55, 2.39, 34.65], [1.74, 4.09, 33.01], [-0.9, 3.84, 32.9], [1.36, 1.57, 32.25], [-8.47, 5.65, 31.31], [1.83, 4.02, 30.3], [-7.41, 7.37, 29.82], [-10.01, 7.25, 29.69]], "relaxed_positions_A": [[-2.88, 5.77, 7.56], [-4.59, 10.08, 7.61], [-1.15, 7.19, 7.62], [-2.88, 8.63, 9.07], [-5.76, 5.75, 9.14], [-7.09, 4.42, 10.63], [-4.42, 7.08, 10.63], [0.0, 8.63, 11.88], [-8.63, 5.75, 11.88], [-1.55, 7.3, 13.14], [-4.2, 9.96, 13.14], [-5.75, 5.75, 14.64], [-2.88, 8.63, 14.64], [-4.2, 7.3, 16.13], [-7.3, 4.2, 16.13], [-2.88, 5.75, 17.4], [-5.75, 8.63, 17.4], [-4.43, 10.18, 18.66], [-1.33, 7.08, 18.66], [-2.88, 8.63, 20.16], [-5.75, 5.75, 20.16], [-7.08, 4.43, 21.65], [-4.43, 7.08, 21.65], [-5.74, 2.89, 22.91], [-8.62, 5.77, 22.92], [-1.55, 7.32, 24.16], [-4.24, 9.98, 24.13], [-5.75, 5.75, 25.63], [-2.91, 8.66, 25.62], [-4.16, 7.26, 27.1], [-7.48, 4.37, 27.07], [-5.67, 8.63, 28.27], [-8.63, 5.77, 7.56], [1.17, 4.33, 7.61], [-6.91, 7.19, 7.62], [2.87, 2.88, 9.07], [-5.76, 11.51, 9.14], [4.41, 4.42, 10.63], [-10.17, 7.08, 10.63], [-5.75, 8.63, 11.88], [2.88, 5.75, 11.88], [-7.3, 7.3, 13.14], [1.55, 4.2, 13.14], [0.0, 0.0, 14.64], [2.88, 2.88, 14.64], [-9.96, 7.3, 16.13], [-7.3, 9.96, 16.13], [-8.63, 5.75, 17.4], [0.0, 2.88, 17.4], [1.33, 4.43, 18.66], [-7.08, 7.08, 18.66], [2.88, 2.88, 20.16], [0.0, 0.0, 20.16], [-7.08, 10.18, 21.65], [1.33, 1.33, 21.65], [-5.77, 8.61, 22.91], [2.86, 5.74, 22.92], [-7.32, 7.33, 24.19], [1.57, 4.18, 24.21], [-5.73, 11.45, 25.75], [-8.6, 8.64, 25.81], [-9.91, 7.19, 27.28], [4.07, 4.42, 27.33], [-0.0, 2.87, 28.46], [2.88, 5.77, 7.56], [-4.59, 4.33, 7.61], [-1.15, 1.44, 7.62], [-2.88, 2.88, 9.07], [-0.0, 5.75, 9.14], [-1.34, 4.42, 10.63], [1.34, 7.08, 10.63], [0.0, 2.88, 11.88], [-2.88, 5.75, 11.88], [-1.55, 1.55, 13.14], [-4.2, 4.2, 13.14], [0.0, 5.75, 14.64], [-2.88, 2.88, 14.64], [1.55, 7.3, 16.13], [-1.55, 4.2, 16.13], [2.88, 5.75, 17.4], [0.0, 8.63, 17.4], [-4.43, 4.43, 18.66], [-1.33, 1.33, 18.66], [-2.88, 2.88, 20.16], [0.0, 5.75, 20.16], [-1.33, 4.43, 21.65], [1.33, 7.08, 21.65], [0.01, 2.88, 22.92], [-2.87, 5.77, 22.9], [-1.48, 1.47, 24.15], [-4.16, 4.2, 24.15], [0.0, 5.75, 25.62], [-2.83, 2.83, 25.6], [1.5, 7.35, 27.12], [-1.51, 4.19, 27.14], [-5.88, 3.04, 28.18], [-3.07, 3.15, 42.78], [-2.74, 5.71, 42.86], [-6.25, 6.34, 42.41], [-4.61, 4.7, 41.37], [-2.92, 3.01, 40.34], [-3.5, 6.47, 39.83], [-6.13, 6.22, 39.66], [-4.96, 7.93, 38.03], [-1.87, 4.84, 37.92], [-5.31, 5.39, 37.29], [-3.66, 3.73, 36.35], [-4.89, 7.82, 35.41], [-2.57, 5.5, 34.78], [-5.24, 5.28, 34.67], [-4.09, 7.03, 33.02], [-6.72, 6.79, 32.86], [-4.39, 4.45, 32.4], [-2.7, 2.75, 31.38], [-3.9, 6.85, 30.31], [-1.69, 4.62, 29.95], [-4.25, 4.27, 29.96], [-0.19, 6.03, 42.78], [-5.62, 2.83, 42.86], [-3.38, 9.21, 42.41], [-1.73, 7.58, 41.37], [-0.04, 5.89, 40.34], [-6.38, 3.59, 39.83], [-3.25, 9.09, 39.66], [-7.84, 5.06, 38.03], [1.01, 7.71, 37.92], [-2.43, 8.27, 37.29], [-0.78, 6.61, 36.35], [-7.77, 4.95, 35.41], [0.3, 8.38, 34.78], [-2.36, 8.16, 34.67], [-6.97, 4.14, 33.04], [-3.85, 9.65, 32.87], [-1.52, 7.32, 32.39], [0.19, 5.63, 31.4], [-6.83, 4.01, 30.39], [1.25, 7.44, 29.98], [-1.31, 7.17, 29.95], [-5.94, 8.91, 42.78], [-11.37, 5.71, 42.86], [2.38, 6.34, 42.41], [4.02, 4.7, 41.37], [-5.8, 8.77, 40.34], [-0.63, 0.71, 39.83], [2.5, 6.22, 39.66], [-2.08, 2.18, 38.03], [-4.75, 10.59, 37.92], [3.33, 5.39, 37.29], [-6.54, 9.48, 36.35], [-2.01, 2.07, 35.41], [-5.45, 11.25, 34.78], [3.4, 5.28, 34.67], [-1.17, 1.22, 32.99], [1.97, 6.73, 32.95], [4.25, 4.43, 32.26], [-5.57, 8.51, 31.3], [-1.08, 1.08, 30.27], [-4.46, 10.36, 29.76], [-7.12, 9.98, 29.74], [-8.82, 6.03, 42.78], [-8.5, 8.59, 42.86], [-0.5, 3.46, 42.41], [1.14, 1.82, 41.37], [-8.67, 5.89, 40.34], [2.25, 3.59, 39.83], [-0.37, 3.34, 39.66], [0.79, 5.06, 38.03], [-7.62, 7.71, 37.92], [0.45, 2.51, 37.29], [-9.41, 6.61, 36.35], [0.86, 4.95, 35.41], [-8.33, 8.38, 34.78], [0.52, 2.41, 34.67], [1.7, 4.11, 33.0], [-0.92, 3.84, 32.91], [1.34, 1.59, 32.27], [-8.49, 5.66, 31.32], [1.82, 4.01, 30.3], [-7.34, 7.29, 29.74], [-9.98, 7.21, 29.73]], "largest_force_eV_per_A": 0.027}, "notes_on_the_results": {"known_limit": "Against measurements of liquid metals on crystals with a gap, this method's works of separation did worse than predicting no change. They are those of ideal, clean faces, and can be many times the measured ones, above all on diamond, SiC and nitrides. Our DFT code often warns that a k-mesh, which is shifted off Γ, lacks the crystal's symmetry. For 107 bulk crystals with that warning, the HSE06 gaps were within 0.1 eV of VASP's. Its effect on the slabs is untested. ", "warnings": ["Cu₂CdGeSe₄'s bare levels, and so the dipole, are those of its partly filled plane, and may be far from a real surface's. So may the line-up, where the crystals hardly bond.", "The Fermi level has reached r²SCAN's own conduction band, whose carriers hold it back, so the barriers are less sure. The edges are read just behind the relaxed atoms."]}, "run_times": ["structure search with the learned potential PET-MAD and D3 (180 atoms): 229 s on 16 vCPUs (Intel Xeon).", "r²SCAN+rVV10 potentials and edges of a bulk crystal in our DFT code (8 atoms): 15 s on 16 vCPUs (AMD EPYC).", "HSE06 band edges of a bulk crystal in our DFT code (8 atoms): 19 s on 16 vCPUs (AMD EPYC).", "r²SCAN+rVV10 relaxation of a slab in our DFT code, 3 runs (84 to 180 atoms): 70 to 1,109 s each on 16 vCPUs (AMD EPYC, Intel Xeon).", "r²SCAN+rVV10 single point of a slab in our DFT code (180 atoms): 567 s on 60 vCPUs (Intel Xeon).", "r²SCAN+rVV10 single point of a slab in our DFT code, 2 runs (84 to 96 atoms): 147 to 182 s each on 16 vCPUs (AMD EPYC)."]}